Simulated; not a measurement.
{"series": "Adsorption of the chlorosilanes on Ru(0001), with a full layer of H in fcc hollows", "what_changes": "the number of Cl", "about": "These values are gathered from the members' own records, and the series may have further members that aren't given here. A pair of members is compared in the methods that have both. The methods disagree on it if two put it in opposite orders, each by more than any stated margin, and it's otherwise too close to tell if one is within that margin. Signs are counted likewise. A percentage is null where the mean size is within the margin. Agreement between methods doesn't show that they're right.", "quantities": [{"quantity": "adsorption energy, in eV", "methods_and_checks": ["Plane-wave PAW DFT, with one adsorbate in a periodic slab's cell. A learned potential proposed the poses, r²SCAN+rVV10 relaxed the best, and the other functionals took its lowest structure, which they relaxed again on metals and left as it was elsewhere, so another form may be lower in them. Each value is for the lowest structure found in which the adsorbate stays whole, counted from the clean slab and the free adsorbate, and is negative for binding. A member that reacted in every start, or in effect in its lowest structure, is missing. Reactions weren't searched for and no barrier was calculated, so a member with no remark on a lower product may be only metastable too. Members can also differ in their cell, as each one's coverage shows, and unlike surfaces in their slab's thickness and in how fully they're ended."], "members": [{"member": "SiH4", "note": "1.0 per nm²; no bond to the surface; its class is unchecked against measurements", "r²SCAN+rVV10": -0.22, "rev-vdW-DF2": -0.19, "vdW-DF2": -0.19}, {"member": "SiH3Cl", "note": "1.0 per nm²; no bond to the surface; its class is unchecked against measurements", "r²SCAN+rVV10": -0.31, "rev-vdW-DF2": -0.27, "vdW-DF2": -0.27}, {"member": "SiH2Cl2", "note": "1.0 per nm²; no bond to the surface; its class is unchecked against measurements", "r²SCAN+rVV10": -0.38, "rev-vdW-DF2": -0.32, "vdW-DF2": -0.32}, {"member": "SiHCl3", "note": "1.0 per nm²; no bond to the surface; its class is unchecked against measurements", "r²SCAN+rVV10": -0.42, "rev-vdW-DF2": -0.35, "vdW-DF2": -0.36}, {"member": "SiCl4", "note": "1.0 per nm²; no bond to the surface; its class is unchecked against measurements", "r²SCAN+rVV10": -0.44, "rev-vdW-DF2": -0.37, "vdW-DF2": -0.37}], "agreement": {"margin": 0.05, "all methods": {"on_each_member's_sign": {"agree": 5, "disagree": 0}, "on_each_pair's_order": {"agree": 6, "disagree": 0, "too_close_to_tell": 4}}, "rev-vdW-DF2 against r²SCAN+rVV10": {"on_each_member's_sign": {"agree": 5, "disagree": 0}, "on_each_pair's_order": {"agree": 6, "disagree": 0, "too_close_to_tell": 4}, "mean_difference": 0.054, "mean_absolute_difference_as_percent_of_the_mean_size": 15.3, "mean_absolute_difference_in_changes_between_members_as_percent_of_their_mean_size": 20.0}, "vdW-DF2 against r²SCAN+rVV10": {"on_each_member's_sign": {"agree": 5, "disagree": 0}, "on_each_pair's_order": {"agree": 6, "disagree": 0, "too_close_to_tell": 4}, "mean_difference": 0.052, "mean_absolute_difference_as_percent_of_the_mean_size": 14.7, "mean_absolute_difference_in_changes_between_members_as_percent_of_their_mean_size": 18.2}}}]}